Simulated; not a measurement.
{"formula": "PdV4S8", "space_group": "P6_3/mmc", "property": "magnetic ground state among collinear orders", "method": {"name": "r²SCAN", "program": "dft", "known_error": "On metals of V to Ni other than oxides and halides in our tests, it told rightly whether a magnet has a net moment or is an antiferromagnet in 82 of 96, made strong magnets' net moments 14% too large on average, and gave moments to 13 of 22 that have no magnetic order. Its competing phases and elements may have used any of our builds. Put on one zero, their energies agreed within 0.13 meV per atom in nine of ten, but about one magnetic run in fifty ended in another state."}, "notes": ["The moments are spins alone, and a site's is that within a sphere whose radius is about 0.4 of its atom's shortest bond.", "A label such as V1 counts that element's sites, in the structure's order.", "Plain r²SCAN's moments in the antiferromagnetic metals that we tested were about right where the measured ones are large, but 1 to 2 μB too high where those are about 2 μB or less. Plain r²SCAN also gives moments, small or large, to many metals that have no magnetic order.", "Without a U, r²SCAN can turn an insulating sulfide or selenide with moments into a metal, as r²SCAN did GaV₄S₈ in our tests, though most such metals had no gap in HSE06 either."], "caution": "Some of these results are doubtful; see the notes after them.", "values": {"magnetic_order": "antiferromagnetic", "kind_of_order_is_decided_in_this_method": true, "net_moment_μB_per_formula_unit": 0.0, "site_moments_μB": {"V1": [0.73, -0.73], "V2": [0.09, -0.09]}, "list_of_orders": [{"order": "the ground state's order (spins opposed in all of the V1–V1 pairs at 6.07 Å)", "energy_meV_per_magnetic_atom": -6.0}, {"order": "spins opposed in half of the V1–V1 pairs at 6.07 Å (0.3 μB on only half of the Pd)", "energy_meV_per_magnetic_atom": -5.5}, {"order": "parallel spins (0.2 μB on Pd)", "energy_meV_per_magnetic_atom": 0}]}, "structure": {"cell": {"a": 6.419, "c": 12.128}, "sites": [["Pd", "2a", 0, 0, 0], ["V", "2b", 0, 0, 0.25], ["V", "6h", 0.4904, 0.9808, 0.25], ["S", "4f", "1/3", "2/3", 0.124], ["S", "12k", 0.1682, 0.3364, 0.6326]], "relaxed_in": "r²SCAN", "starting_structure": "a guess, made by putting other elements into a known structure and scaling its cell"}, "ground_state": {"method": "r²SCAN", "program": "dft", "energy_above_hull_meV_per_atom": 63}, "notes_on_the_results": {"notes": ["By their coarse meshes of k-points, the list's energies can be several meV off.", "Another structure of this formula, one built by analogy in space group P-1, lies 32 meV per atom below the crystal.", "Spins are opposed in all of the V1–V1 pairs at 6.06 Å and in none at 6.42 Å. The spins form alternating (001) layers, 6.1 Å apart.", "This is the lowest state found from 36 collinear starts. The list's distances and energies, per magnetic atom, are from rougher runs with fewer k-points, on the structure relaxed from parallel spins. With the two compared states relaxed and with the full k-points, this state lies 7.6 meV per magnetic atom below parallel spins. The list leaves out further states, from +8.5 up. The atoms that count as magnetic here are 1/4 of the V."]}}